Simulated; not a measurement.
{"formula": "TiMn2Rh3", "space_group": "Cmmm", "property": "plasma frequency and Fermi velocity", "method": {"name": "r²SCAN", "program": "The DFT code and BoltzTraP2 26.3.1", "known_error": "In our tests on 28 metals, its plasma frequencies missed the measured ones by 13% in the median and were mostly too high, most of all in the magnets Fe and FeSn, at 1.7 and 2.6 times the measured."}, "notes": ["BoltzTraP2 interpolated the bands from 516 irreducible k-points. The sums over the Fermi surface are at 300 K, without spin–orbit coupling. The plasma frequency is Drude's, unscreened. All electrons are taken to have one mean free path λ, which isn't calculated. Correlations that make electrons heavier are left out.", "These are the figures of the magnetic order that is given, and can change much with that order.", "The remaining notes are on the crystal's structure and ground state.", "r²SCAN can give a metal moments that are too large, or that the real one lacks, and can choose the wrong order.", "r²SCAN's large moments on Mn made several metals' volumes over 5% too large in our tests."], "values": {"plasma_frequency_eV": 3.17, "rms_fermi_velocity_1e5_m_per_s": 4.91, "resistivity_times_mean_free_path_1e-16_ohm_m2": 26.8, "lowest_plasma_frequency_eV": 2.91, "highest_plasma_frequency_eV": 3.49, "resistivity_times_mean_free_path_along_best_axis_1e-16_ohm_m2": 22.2, "resistivity_times_mean_free_path_along_worst_axis_1e-16_ohm_m2": 31.6, "spin_polarisation_of_current_percent": -8}, "structure": {"cell": {"a": 4.328, "b": 12.947, "c": 6.114}, "sites": [["Ti", "4i", 0, 0.3374, 0], ["Mn", "2a", 0, 0, 0], ["Mn", "2d", 0, 0, 0.5], ["Mn", "4j", 0, 0.3332, 0.5], ["Rh", "4l", 0, 0.5, 0.2478], ["Rh", "8n", 0, 0.169, 0.2426]], "relaxed_in": "r²SCAN", "starting_structure": "a guess, made by putting other elements into another crystal's structure, and relaxing or resizing it with learned potentials"}, "ground_state": {"method": "r²SCAN", "program": "dft", "energy_above_hull_meV_per_atom": 0, "magnetic_order": "ferromagnetic"}, "notes_on_the_results": {"notes": ["The plasma frequency is 3.49 eV along a, 3.07 along b and 2.91 along c, with a root mean square of 3.17.", "The resistivity times λ is 22.2 × 10⁻¹⁶ Ω m² along a, 28.5 along b and 31.6 along c, with a harmonic mean of 26.8.", "The mean plasma frequency is 2.15 eV for the majority spin and 2.32 eV for the minority spin, which add in squares. In these sums the two spins have 0.16 and 0.07 states per eV and atom, with root-mean-square velocities of 3.97 and 6.64 × 10⁵ m/s. With one relaxation time, the current's spin polarisation is 8%, in favour of the minority spin."]}, "run_times": {"this_property": ["r²SCAN single point with band energies, 6 runs (12 atoms, 540 k-points, spin-polarised): from 23 s (bands at 216 k-points) to 47 s (bands at 320 k-points) on 16 vCPUs (Intel Xeon), summing to 3.3 min.", "BoltzTraP2, band interpolation and Boltzmann transport, 3 runs (12 atoms): from 9 s (11 bands, 216 irreducible k-points) to 13 s (12 bands, 516 irreducible k-points) on 4 vCPUs (AMD EPYC), summing to 32 s.", "Together these used 55 vCPU-minutes."]}}